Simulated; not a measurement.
{"reaction": "GeH4 + SiH2 → GeH3SiH3", "what": "Insertion in the gas: SiH2 inserts into the Ge–H bond.", "about": "One reaction of two uncharged molecules in the gas. The first is a precursor for atomic layer or chemical vapour deposition, a fragment of one or the product of its earlier exchanges, and the other a co-reactant, etchant, by-product or radical that it may meet. Such reactions run where doses overlap, and are only analogues of those on a surface. The reaction was listed by rule, so the same pair may react faster in another way, and its molecules may never have been made. Each is taken as a monomer, though some, such as BH3 and many of Al's, dimerise. Formulas show which atoms are joined, and no multiple bonds.", "method": {"program": "PySCF 2.15.1, in Gaussian basis sets with density fitting. Elements beyond Kr have scalar-relativistic core potentials, and lighter ones no relativity.", "search": "The learned potential OrbMol-v2 searched each molecule's shapes, conformers and spins. It sought the path from random guesses with the bonds half made, and by drawing the free molecules together, and followed each saddle down on both sides. Isomers of one complex are taken to interconvert freely.", "structures": "The lowest few forms of each molecule and the lowest path's saddles were relaxed in ωB97X-D3(BJ), in def2-TZVP with def2-SVP on C and H. So were that path's intermediates, and the reactants' complex and the deepest one where the potential binds them by over 34 kJ/mol, in one whole spin. That functional also gave the harmonic vibrations (by finite differences), the dipoles, the Mayer bond orders and the Hirshfeld charges, whose free atoms are spherical, spin-restricted Hartree–Fock ones.", "energies": "Single points on those structures in def2-TZVPD, with no counterpoise correction. ωB97M-V is the main method, and each molecule has the spin that is lowest in it. Open shells are unrestricted, and so is a singlet saddle, pair's complex or molecule with a partly filled d shell, where ωB97X-D3(BJ) finds that lower. Those states were tested for stability only in that functional, from which the others start. The d⁰ molecules of Cr, Ru and Os were tested too, unless a doubt says otherwise, but are taken as open shells only where all four functionals prefer that by 8 kJ/mol or more, since exact exchange favours it. Other singlet molecules are restricted and untested. r²SCAN has no exact exchange, and usually puts barriers too low. Spin–orbit coupling is left out, but for the levels of free O, OH and halogen atoms, which are from separate first-order PBE0 runs in our DFT code.", "CCSD(T)": "On restricted Hartree–Fock orbitals with a frozen core, in def2-TZVPP, plus MP2's change on going to def2-QZVPP. It isn't extrapolated to a complete basis. Transition metals' outer s and p shells, and the d shells of Ga to Br and In to I, are correlated in these valence bases with no counterpoise correction, which overbinds their saddles and complexes (by up to 26 kJ/mol, or 39%, in a few tests in MP2).", "thermal_terms": "Ideal gases at 1 bar, of rigid rotors with unscaled harmonic vibrations, each in one conformer. The entropy of modes under about 100 cm⁻¹ is damped by Grimme's formula. All the methods share these terms.", "rates": "Transition-state theory from the free reactants over each saddle, with Eckart's tunnelling. That is in series with their meeting, as hard spheres 5 Å across, and with the products' parting, by detailed balance with such a meeting (or for a single product, with its falling apart at kT/h). They're forward rates, in the limit of high pressure, with any complex in a steady state. An error of 10 kJ/mol changes one eightfold at 300 °C. The shared entropies' error can be tenfold too, and isn't in the spread."}, "known_errors": ["Against measurements on small molecules, ωB97M-V missed three of our five marks. Its reaction enthalpies are off by 7 kJ/mol on average (8%) in 27 cases with no transition metal, which passed, and by 20 (24%) in 14 with one, which missed. Its 16 rates of abstraction are off threefold on average, which passed. Its 12 other rates are off twentyfold, and their changes between like cases by 106%, which missed. The worst are its only two of transition metals: Ti(NMe2)4 with NH3 is ten million times too slow, for no known reason, and Fe(CO)4 with H2, which changes spin, 20,000 times too fast. Its 20 activation energies are off by 7 kJ/mol (42%), which missed. In that order CCSD(T), which lacks that Ti case, is off by 6%, 16%, elevenfold, eightfold and 21%. Four more cases have no calculated rate. Nearly all the rates are of silanes and germanes, and none is of Mo, W, Ru, Rh or Ir, nor of an exchange between centres, a silylation, an addition to an oxo or a transfer of O.", "In 47 random cases with a rate, most of them small, a separate search from other random starts gave one over ten times higher in 1 (2%), by 300,000 times, and over ten times lower in 2.", "DFT refines only the potential's lowest saddle for a stage, unless that fails. "], "molecules": {"GeH4": {"spin": "singlet", "reacting_bonds": ["Ge–H 1.53 Å, order 0.96"], "charges_e": ["Ge +0.24"], "dipole_D": 0.0, "symmetry_number": 12}, "SiH2": {"spin": "singlet", "dipole_D": 0.27, "symmetry_number": 2}, "GeH3SiH3": {"spin": "singlet", "reacting_bonds": ["Ge–Si 2.36 Å, order 0.96", "Si–H 1.49 Å, order 0.95"], "charges_e": ["Ge +0.17", "Si +0.21"], "dipole_D": 0.12, "symmetry_number": 3}}, "the_parted_bond_in_the_product": "Ge–H 3.20 Å, order 0.00", "reaction_enthalpy_at_298_K_kJ_mol": {"ωB97M-V": -233.9, "PW6B95-D3(BJ)": -245.9, "PBE0-D3(BJ)": -258.5, "r²SCAN-D4": -263.6, "CCSD(T)": -238.3, "range": "29.7 kJ/mol, 12% of their mean size", "signs": "agree"}, "of_which_zero_point_kJ_mol": 16.6, "reaction_entropy_at_298_K_J_mol_K": -133.8, "ωB97M-V_reaction_free_energy_at_1_bar_kJ_mol": {"100 °C": -183.9, "200 °C": -170.5, "300 °C": -157.3, "400 °C": -144.3}, "paths": [{"whole_spin": "singlet", "tries": 64, "path": "The lowest found. A lower one may exist.", "stages": [{"no_barrier": "On the potential the free reactants can fall together into the product with no barrier. ωB97X-D3(BJ) single points at 23 places on that approach, from +0 to -279 kJ/mol over those molecules in their lowest spins, show none over 4 kJ/mol, though one between two of them wouldn't show, and that functional and basis tend to bind more than ωB97M-V does."}], "lowest_complexes_found": [{"what": "the reactants' complex", "enthalpy_over_the_free_reactants_at_298_K_kJ_mol": {"ωB97M-V": -35.9, "PW6B95-D3(BJ)": -49.2, "PBE0-D3(BJ)": -58.5, "r²SCAN-D4": -60.3, "range": "24.4 kJ/mol, 48% of their mean size", "signs": "agree"}, "entropy_at_298_K_J_mol_K": -118.7, "parting": ["Ge–H 1.64 Å, order 0.56"], "forming": ["Ge–Si 2.68 Å, order 0.47", "Si–H 1.78 Å, order 0.38"], "charge_on_the_first_reactants_atoms_e": 0.16}]}], "rates": {"no_saddle": "The methods enter only by the reaction's free energy, so their agreement says nothing of the rate's error.", "°C": [100, 200, 300, 400], "log10_rate_constant_cm3_per_molecule_and_s": {"hard spheres": [-9.3, -9.3, -9.2, -9.2]}, "ωB97M-V_log10_chance_per_collision": [0.0, 0.0, 0.0, 0.0], "ωB97M-V_limited_at_300_°C_by": "the reactants' meeting, so this is only a ceiling, and the need to line up can make the real rate far lower"}, "doubts": ["A single product has to lose its energy in collisions, so at a reactor's low pressure the rate can be far lower, or the product may fall apart in another way."], "run_times": ["search over shapes, conformers and spins, with the learned potential OrbMol-v2, 3 runs (3 to 8 atoms): 10 to 13 s each on 4 vCPUs (Intel Xeon).", "ωB97X-D3(BJ) relaxations and vibrations, and single points in four functionals, in PySCF, 3 runs (3 to 8 atoms): 13 to 89 s each on 4 vCPUs (AMD EPYC).", "search for a reaction's path, with the learned potential OrbMol-v2 (8 atoms): 132 s on 16 vCPUs (AMD EPYC).", "ωB97X-D3(BJ) single points along a path, in PySCF (8 atoms): 76 s on 4 vCPUs (AMD EPYC).", "ωB97X-D3(BJ) relaxation of a complex, its vibrations, and single points in four functionals, in PySCF (8 atoms): 150 s on 4 vCPUs (AMD EPYC).", "CCSD(T) in a triple-zeta basis, and MP2 in that and a quadruple-zeta one, in PySCF, 3 runs (3 to 8 atoms): 7 to 111 s each on 4 vCPUs (AMD EPYC)."]}